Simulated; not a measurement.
{"material": "amorphous Si₅₃Al₃₈Ti₉ oxynitride with 32% N", "family": "silicate, aluminate and oxynitride glasses", "design": {"Al": 38, "Mg": 0, "Sr": 0, "La": 0, "Y": 0, "Sc": 0, "Ta": 0, "Ti": 9, "nitrogen": 32}, "nominal_atomic_percent": {"Si": 20.7, "Al": 14.84, "Ti": 3.52, "O": 41.44, "N": 19.5}, "method": "One small cell of this glass, which a learned potential quenched from the melt. r²SCAN in the DFT code relaxed the atoms without spin, in a cell whose volume the potential had set, and HSE06 was run on the result. A gap lies between a cell's highest filled and lowest empty levels at Γ, so tail and defect states count. The formation energy is from the elements' crystals and O₂ and N₂ molecules, with no correction. The quench is many orders of magnitude faster than any real melt's, and the glass has no hydrogen or pores, so a deposited film may be denser or lighter. This composition may crystallise, unmix or lose nitrogen when it is really melted.", "check_against_measurements": "None of these values has been checked against measurements.", "atoms_in_the_cell": {"Al": 12, "N": 16, "O": 34, "Si": 17, "Ti": 3}, "shows_crystalline_order": false, "formation_energy_ev_per_atom": -2.346, "r2scan_gap_ev": 1.988, "hse06_gap_ev": 3.161, "relaxation": {"converged": true, "steps": 14, "energy_change_ev": -0.17, "largest_force_left_ev_per_angstrom": 0.031}, "structure_from_the_learned_potential": {"cubic_cell_side_angstrom": 10.059, "positions_angstrom": {"Al": [[5.832, 0.668, 8.465], [3.126, 0.961, 6.396], [4.449, 4.633, 4.077], [5.128, 8.899, 5.997], [3.776, 6.092, 7.094], [8.561, 8.135, 5.744], [7.05, 9.762, 3.212], [0.618, 6.02, 1.459], [10.043, 0.417, 7.75], [4.459, 4.016, 9.365], [8.52, 5.631, 3.278], [8.548, 2.338, 0.422]], "N": [[8.582, 6.735, 7.493], [2.146, 0.763, 0.368], [5.632, 3.643, 3.073], [3.603, 5.509, 8.85], [0.6, 2.607, 4.384], [8.264, 3.796, 3.724], [3.056, 1.027, 4.552], [9.542, 2.063, 7.059], [7.136, 6.645, 9.585], [4.161, 2.879, 0.709], [4.579, 0.194, 7.234], [7.482, 4.227, 6.897], [4.752, 6.994, 1.022], [9.352, 0.631, 9.757], [9.902, 2.245, 1.687], [1.833, 0.076, 7.434]], "O": [[9.745, 9.082, 6.656], [3.202, 8.591, 2.776], [7.264, 1.335, 3.619], [0.852, 8.307, 4.434], [7.173, 6.16, 2.253], [2.379, 6.476, 1.349], [0.362, 9.65, 2.14], [5.84, 4.627, 0.474], [6.956, 9.324, 8.95], [4.256, 0.717, 2.323], [7.114, 1.731, 8.074], [7.503, 9.415, 1.519], [6.898, 2.296, 1.009], [6.032, 2.721, 5.406], [8.66, 3.505, 9.215], [8.513, 6.337, 5.014], [3.428, 8.812, 5.309], [2.259, 6.842, 6.601], [4.116, 6.257, 3.613], [5.044, 7.368, 7.171], [2.946, 3.827, 3.925], [5.472, 9.366, 4.113], [8.461, 8.869, 3.997], [2.137, 2.676, 6.262], [0.022, 4.574, 6.331], [4.628, 0.486, 9.805], [9.208, 8.194, 9.748], [2.877, 8.07, 9.32], [9.691, 7.112, 2.483], [9.983, 5.812, 9.948], [5.04, 3.305, 7.891], [4.782, 4.955, 5.919], [6.94, 8.622, 6.264], [0.128, 4.775, 2.597]], "Si": [[8.658, 5.391, 6.422], [5.667, 3.247, 1.455], [6.869, 2.843, 3.954], [8.842, 6.676, 9.236], [0.535, 0.813, 1.032], [8.188, 9.41, 0.057], [3.689, 7.129, 2.377], [2.297, 2.51, 4.493], [9.741, 3.218, 3.075], [8.209, 2.873, 7.802], [3.868, 9.833, 3.667], [3.708, 1.279, 0.92], [6.289, 6.189, 0.922], [0.442, 3.002, 6.062], [3.427, 6.704, 9.984], [9.901, 8.56, 3.198], [5.841, 3.807, 6.584]], "Ti": [[1.708, 8.434, 6.058], [6.735, 7.626, 7.959], [3.005, 9.809, 8.89]]}}, "structure_relaxed_by_dft": {"cubic_cell_side_angstrom": 10.059, "positions_angstrom": {"Al": [[5.832, 0.713, 8.422], [3.107, 0.705, 6.271], [4.451, 4.635, 4.089], [5.114, 8.887, 6.0], [3.752, 6.071, 7.127], [8.539, 8.12, 5.744], [7.071, 9.777, 3.202], [0.62, 6.03, 1.467], [10.032, 0.405, 7.739], [4.483, 4.049, 9.372], [8.528, 5.613, 3.277], [8.532, 2.341, 0.426]], "N": [[8.572, 6.729, 7.493], [2.147, 0.793, 0.379], [5.645, 3.672, 3.083], [3.592, 5.524, 8.881], [0.621, 2.615, 4.367], [8.266, 3.792, 3.746], [3.1, 1.018, 4.451], [9.572, 2.065, 7.064], [7.145, 6.624, 9.563], [4.138, 2.957, 0.73], [4.594, 0.183, 7.224], [7.499, 4.214, 6.889], [4.759, 7.01, 1.051], [9.335, 0.634, 9.761], [9.876, 2.237, 1.693], [1.814, 10.054, 7.439]], "O": [[9.721, 9.059, 6.663], [3.234, 8.636, 2.816], [7.254, 1.338, 3.634], [0.835, 8.246, 4.45], [7.185, 6.164, 2.253], [2.388, 6.527, 1.378], [0.374, 9.661, 2.156], [5.861, 4.652, 0.472], [6.935, 9.332, 8.96], [4.394, 0.756, 2.195], [7.146, 1.725, 8.05], [7.494, 9.417, 1.513], [6.886, 2.325, 1.013], [6.006, 2.727, 5.407], [8.663, 3.505, 9.221], [8.497, 6.327, 5.013], [3.332, 8.825, 5.544], [2.198, 6.736, 6.63], [4.11, 6.28, 3.645], [5.018, 7.357, 7.218], [2.961, 3.822, 3.924], [5.434, 9.383, 4.116], [8.467, 8.879, 4.001], [2.149, 2.602, 6.228], [0.028, 4.565, 6.311], [4.591, 0.59, 9.717], [9.181, 8.18, 9.748], [2.886, 8.091, 9.339], [9.684, 7.133, 2.462], [10.017, 5.823, 9.942], [5.064, 3.307, 7.916], [4.777, 4.951, 5.949], [6.907, 8.541, 6.249], [0.11, 4.782, 2.59]], "Si": [[8.665, 5.379, 6.412], [5.666, 3.283, 1.466], [6.861, 2.848, 3.963], [8.854, 6.66, 9.223], [0.524, 0.823, 1.032], [8.188, 9.41, 0.059], [3.702, 7.154, 2.407], [2.322, 2.504, 4.498], [9.739, 3.212, 3.083], [8.241, 2.875, 7.805], [3.952, 9.954, 3.501], [3.711, 1.349, 0.848], [6.299, 6.203, 0.926], [0.469, 2.987, 6.052], [3.433, 6.728, 10.005], [9.912, 8.562, 3.208], [5.851, 3.794, 6.6]], "Ti": [[1.647, 8.338, 6.115], [6.698, 7.619, 7.993], [3.003, 9.822, 8.868]]}}, "run_times": ["a learned potential's quench at 7 K/ps in LAMMPS, 4 melts to a run, 4 runs (402 atoms): 6,237 to 6,321 s each on 4 vCPUs (AMD EPYC).", "a learned potential's quench of 6 small cells in LAMMPS (82 atoms): 353 s on 4 vCPUs (AMD EPYC).", "r²SCAN relaxation, 6 runs (82 atoms): 36 to 46 s each on 16 vCPUs (AMD EPYC, Intel Xeon).", "r²SCAN single point, 6 runs (82 atoms): 7 to 11 s each on 16 vCPUs (AMD EPYC).", "HSE06 single point, 6 runs (82 atoms): 12 to 40 s each on 16 vCPUs (AMD EPYC)."]}